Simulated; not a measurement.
{"formula": "AlSe", "space_group": "P6_3mc", "property": "orbital make-up of the electronic states", "method": {"name": "r²SCAN+rVV10, with Löwdin's projections of the states", "program": "our DFT code", "known_error": "In our tests on 61 crystals, our DFT code and VASP agreed within 0.05 eV on a centre and 1 point on a share nine times in ten, but another choice of orbitals often changes a share by 10 to 60% of itself, and typically moves a centre by 0.1 eV, or by 0.3 for an early metal's d and 0.7 for a metal's p."}, "notes": ["Our DFT code projects the states on free atoms' orbitals, made orthogonal by Löwdin's method, and our own script averages over energy, so counts and shares are approximate.", "A shell's centre is the mean energy of the middle 80% of its filled states, over all its element's atoms, and its marks are the means around their 10% and 90% points. Its count includes its share of the bonds, so a formally empty shell has one too.", "Energies are from the valence-band top, and states are counted down to −17 eV. A shell may have gaps between its marks, so its centre is a mean and needn't be a level. Weight in a distant band can pull a mark far out, and the centre too.", "The shares of the highest filled and the lowest empty state are means over any states that are degenerate with them. Those within 0.3 eV can differ, since a flatter band nearby can outweigh that state.", "The rest of the states lies in shells that aren't named, such as most elements' outer s, or in no orbital, as between the atoms.", "These states are calculated without spin–orbit coupling, which would split Se 4p.", "The remaining notes are on the crystal's structure and ground state.", "The gap in r²SCAN+rVV10 is typically 20 to 30% too narrow, by our tests."], "caution": "The crystal's structure or ground state is in some doubt; see the notes after the results.", "structure": {"cell": {"a": 3.746, "c": 32.928}, "sites": [["Al", "2a", 0, 0, 0], ["Al", "2a", 0, 0, 0.0783], ["Al", "2b", "1/3", "2/3", 0.2503], ["Al", "2b", "1/3", "2/3", 0.3286], ["Se", "2a", 0, 0, 0.2155], ["Se", "2a", 0, 0, 0.3634], ["Se", "2b", "1/3", "2/3", 0.1131], ["Se", "2b", "1/3", "2/3", 0.9652]], "relaxed_in": "r²SCAN+rVV10", "starting_structure": "a guess, made by putting other elements into another crystal's structure, and relaxing or resizing it with learned potentials"}, "values": {"filled_shells": {"Al 3p": {"electrons_per_atom": 1.8, "centre_eV": null, "lower_mark_eV": null, "upper_mark_eV": -1.1}, "Se 4p": {"electrons_per_atom": 4.5, "centre_eV": -3.27, "lower_mark_eV": -5.9, "upper_mark_eV": -1.5}}, "shares_within_0.3_eV_of_the_valence_band_top_percent": {"Se 4p": 66, "Al 3p": 23, "the rest": 11}, "shares_within_0.3_eV_of_the_conduction_band_bottom_percent": {"Al 3p": 53, "Se 4p": 26, "the rest": 21}, "shares_of_the_highest_filled_state_percent": {"Se 4p": 70, "Al 3p": 19, "the rest": 11}, "shares_of_the_lowest_empty_state_percent": {"Al 3p": 51, "Se 4p": 23, "the rest": 26}}, "ground_state": {"method": "r²SCAN+rVV10", "program": "our DFT code", "energy_above_hull_meV_per_atom": 11, "magnetic_order": "none"}, "notes_on_the_results": {"notes": ["Part of Al 3p lies far down, among the s bands, which pull its lower mark down to −13.5 eV, and can pull its centre too, which comes out at −4.62 eV, so neither is given as a value.", "The remaining notes are on the crystal's structure and ground state.", "The crystal's relaxation moved far from the starting structure."]}, "run_times": {"this_property": ["Our DFT code, r²SCAN+rVV10 single point with density of states (16 atoms, 192 k-points, 867-point k-mesh for the density of states): 37 s on 16 vCPUs (AMD EPYC)."]}}